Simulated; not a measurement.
{"series": "Selective deposition: CoCp₂ [bis(cyclopentadienyl)cobalt] on a layer of Hacac [acetylacetone (enol)] on each surface", "what_changes": "the surface", "about": "These values are gathered from the members' own records, and the series may have further members that aren't given here. A pair of members is compared in the methods that have both. The methods disagree on it if two put it in opposite orders, each by more than any stated margin, and it's otherwise too close to tell if one is within that margin. Signs are counted likewise. A percentage is null where the mean size is within the margin. Agreement between methods doesn't show that they're right.", "quantities": [{"quantity": "the whole precursor's adsorption energy on the full layer, in eV", "methods_and_checks": ["Plane-wave PAW DFT on slabs in the DFT code. Learned potentials proposed the structures, r²SCAN+rVV10 converged them, and any other method is a single point on those. Energies have no zero-point terms. Each member has the fastest of its searched reactions, by transition-state theory at 250 °C and 10 Pa, so the sort can change along the series. A product can fall back until its by-product leaves, or until a further step uses it up, which is assumed to take a second. An H atom that splits off an arriving molecule on a metal is assumed not to return. The layer is one packing in a small periodic cell, on an ideal slab, and a missing molecule repeats in every cell. A real layer has a range of gaps, and boundaries and dirt, and can spread aside to make room. A co-reactant can also change it, as by hydrolysing a silane's remaining ligands. So these numbers don't say whether a real film grows. No barrier in a layer has been checked against a measurement. Forty cases on layers were searched again, from another seed and with twice the effort. In r²SCAN+rVV10, 76 bound states moved by 0.06 eV on average (5% of the binding), and three were lower by 0.2 to 0.9 eV. 126 reactions' tops moved by 0.15 eV (13% of their mean distance from the gas's level): 12 were lower by 0.2 to 1.3 eV, and 14 higher by 0.2 to 1.0. So the fastest rate at 250 °C moved over a hundredfold on 17 of 75 faces. Both searches share their potentials and their rules for sites, and can miss the same path. These are calculated steps on ideal slabs, and no forecast of whether or where a film grows, even where the methods agree. A rule that we built on such steps called 22 of 50 published cases of selective deposition rightly (44%), where always saying “no selectivity” gets 25."], "members": [{"member": "bare Cu(111)", "r²SCAN+rVV10": -0.72, "rev-vdW-DF2": -0.66, "optB88-vdW": -0.91}, {"member": "bare Ru(0001)", "r²SCAN+rVV10": -0.89, "rev-vdW-DF2": -0.9, "optB88-vdW": -1.11}]}, {"quantity": "the energy of the fastest reaction's top on the full layer, from the reactants, in eV", "methods_and_checks": ["Plane-wave PAW DFT on slabs in the DFT code. Learned potentials proposed the structures, r²SCAN+rVV10 converged them, and any other method is a single point on those. Energies have no zero-point terms. Each member has the fastest of its searched reactions, by transition-state theory at 250 °C and 10 Pa, so the sort can change along the series. A product can fall back until its by-product leaves, or until a further step uses it up, which is assumed to take a second. An H atom that splits off an arriving molecule on a metal is assumed not to return. The layer is one packing in a small periodic cell, on an ideal slab, and a missing molecule repeats in every cell. A real layer has a range of gaps, and boundaries and dirt, and can spread aside to make room. A co-reactant can also change it, as by hydrolysing a silane's remaining ligands. So these numbers don't say whether a real film grows. No barrier in a layer has been checked against a measurement. Forty cases on layers were searched again, from another seed and with twice the effort. In r²SCAN+rVV10, 76 bound states moved by 0.06 eV on average (5% of the binding), and three were lower by 0.2 to 0.9 eV. 126 reactions' tops moved by 0.15 eV (13% of their mean distance from the gas's level): 12 were lower by 0.2 to 1.3 eV, and 14 higher by 0.2 to 1.0. So the fastest rate at 250 °C moved over a hundredfold on 17 of 75 faces. Both searches share their potentials and their rules for sites, and can miss the same path. These are calculated steps on ideal slabs, and no forecast of whether or where a film grows, even where the methods agree. A rule that we built on such steps called 22 of 50 published cases of selective deposition rightly (44%), where always saying “no selectivity” gets 25."], "members": [{"member": "bare Cu(111)", "note": "CoCp₂ → Co(C₅H₅)* + C₅H₅*. Its top is a constrained structure, and no saddle. Somewhere on its path inhibitors have moved across the face, with no barrier calculated for that.", "r²SCAN+rVV10": 0.66, "rev-vdW-DF2": 1.33, "optB88-vdW": 0.98}, {"member": "bare Ru(0001)", "note": "CoCp₂ → C₁₀H₉Co* + H*, by C–H scission. Somewhere on its path inhibitors have moved across the face, with no barrier calculated for that.", "r²SCAN+rVV10": -0.03, "rev-vdW-DF2": 0.01, "optB88-vdW": -0.05}]}, {"quantity": "the whole precursor's adsorption energy on the layer with one molecule missing, in eV", "methods_and_checks": ["Plane-wave PAW DFT on slabs in the DFT code. Learned potentials proposed the structures, r²SCAN+rVV10 converged them, and any other method is a single point on those. Energies have no zero-point terms. Each member has the fastest of its searched reactions, by transition-state theory at 250 °C and 10 Pa, so the sort can change along the series. A product can fall back until its by-product leaves, or until a further step uses it up, which is assumed to take a second. An H atom that splits off an arriving molecule on a metal is assumed not to return. The layer is one packing in a small periodic cell, on an ideal slab, and a missing molecule repeats in every cell. A real layer has a range of gaps, and boundaries and dirt, and can spread aside to make room. A co-reactant can also change it, as by hydrolysing a silane's remaining ligands. So these numbers don't say whether a real film grows. No barrier in a layer has been checked against a measurement. Forty cases on layers were searched again, from another seed and with twice the effort. In r²SCAN+rVV10, 76 bound states moved by 0.06 eV on average (5% of the binding), and three were lower by 0.2 to 0.9 eV. 126 reactions' tops moved by 0.15 eV (13% of their mean distance from the gas's level): 12 were lower by 0.2 to 1.3 eV, and 14 higher by 0.2 to 1.0. So the fastest rate at 250 °C moved over a hundredfold on 17 of 75 faces. Both searches share their potentials and their rules for sites, and can miss the same path. These are calculated steps on ideal slabs, and no forecast of whether or where a film grows, even where the methods agree. A rule that we built on such steps called 22 of 50 published cases of selective deposition rightly (44%), where always saying “no selectivity” gets 25."], "members": [{"member": "bare Cu(111)", "r²SCAN+rVV10": -1.06, "rev-vdW-DF2": -1.04, "optB88-vdW": -1.25}, {"member": "bare Ru(0001)", "r²SCAN+rVV10": -1.11, "rev-vdW-DF2": -1.1, "optB88-vdW": -1.26}]}, {"quantity": "the energy of the fastest reaction's top on the layer with one molecule missing, from the reactants, in eV", "methods_and_checks": ["Plane-wave PAW DFT on slabs in the DFT code. Learned potentials proposed the structures, r²SCAN+rVV10 converged them, and any other method is a single point on those. Energies have no zero-point terms. Each member has the fastest of its searched reactions, by transition-state theory at 250 °C and 10 Pa, so the sort can change along the series. A product can fall back until its by-product leaves, or until a further step uses it up, which is assumed to take a second. An H atom that splits off an arriving molecule on a metal is assumed not to return. The layer is one packing in a small periodic cell, on an ideal slab, and a missing molecule repeats in every cell. A real layer has a range of gaps, and boundaries and dirt, and can spread aside to make room. A co-reactant can also change it, as by hydrolysing a silane's remaining ligands. So these numbers don't say whether a real film grows. No barrier in a layer has been checked against a measurement. Forty cases on layers were searched again, from another seed and with twice the effort. In r²SCAN+rVV10, 76 bound states moved by 0.06 eV on average (5% of the binding), and three were lower by 0.2 to 0.9 eV. 126 reactions' tops moved by 0.15 eV (13% of their mean distance from the gas's level): 12 were lower by 0.2 to 1.3 eV, and 14 higher by 0.2 to 1.0. So the fastest rate at 250 °C moved over a hundredfold on 17 of 75 faces. Both searches share their potentials and their rules for sites, and can miss the same path. These are calculated steps on ideal slabs, and no forecast of whether or where a film grows, even where the methods agree. A rule that we built on such steps called 22 of 50 published cases of selective deposition rightly (44%), where always saying “no selectivity” gets 25."], "members": [{"member": "bare Cu(111)", "note": "CoCp₂ → C₁₀H₉Co* + H*, by C–H scission. Somewhere on its path inhibitors have moved across the face, with no barrier calculated for that.", "r²SCAN+rVV10": 0.12, "rev-vdW-DF2": 0.22, "optB88-vdW": 0.08}, {"member": "bare Ru(0001)", "note": "CoCp₂ → C₁₀H₉Co* + H*, by C–H scission.", "r²SCAN+rVV10": -0.95, "rev-vdW-DF2": -0.88, "optB88-vdW": -0.95}]}]}